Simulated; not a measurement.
{"material": "amorphous Si₄₂Y₄₀La₁₈ oxynitride with 22% N", "family": "silicate, aluminate and oxynitride glasses", "design": {"Al": 0, "Mg": 0, "Sr": 0, "La": 18, "Y": 40, "Sc": 0, "Ta": 0, "Ti": 0, "nitrogen": 22}, "nominal_atomic_percent": {"Si": 16.53, "Y": 15.74, "La": 7.08, "O": 47.3, "N": 13.34}, "method": "One small cell of this glass, which a learned potential quenched from the melt. r²SCAN in the DFT code relaxed the atoms without spin, in a cell whose volume the potential had set, and HSE06 was run on the result. A gap lies between a cell's highest filled and lowest empty levels at Γ, so tail and defect states count. The formation energy is from the elements' crystals and O₂ and N₂ molecules, with no correction. The quench is many orders of magnitude faster than any real melt's, and the glass has no hydrogen or pores, so a deposited film may be denser or lighter. This composition may crystallise, unmix or lose nitrogen when it is really melted.", "check_against_measurements": "None of these values has been checked against measurements.", "atoms_in_the_cell": {"La": 6, "N": 11, "O": 40, "Si": 14, "Y": 13}, "shows_crystalline_order": false, "formation_energy_ev_per_atom": -2.96, "r2scan_gap_ev": 3.378, "hse06_gap_ev": 4.234, "relaxation": {"converged": true, "steps": 8, "energy_change_ev": -0.164, "largest_force_left_ev_per_angstrom": 0.051}, "structure_from_the_learned_potential": {"cubic_cell_side_angstrom": 10.511, "positions_angstrom": {"La": [[8.922, 4.338, 1.12], [4.416, 7.482, 9.214], [10.498, 6.387, 9.193], [1.923, 9.514, 0.014], [5.572, 9.736, 1.463], [7.695, 3.682, 4.786]], "N": [[8.611, 9.904, 8.197], [6.132, 6.155, 7.998], [10.459, 7.235, 4.586], [5.786, 5.244, 5.241], [2.773, 5.42, 1.787], [3.672, 10.248, 9.244], [2.408, 2.817, 2.496], [5.261, 3.53, 3.167], [2.998, 4.655, 4.497], [7.821, 2.595, 2.457], [8.856, 5.731, 6.429]], "O": [[10.285, 10.063, 5.937], [1.412, 2.124, 7.343], [9.213, 2.307, 10.28], [5.29, 5.394, 10.356], [3.705, 5.976, 6.966], [7.706, 10.481, 0.317], [4.103, 2.16, 6.683], [9.899, 6.826, 1.808], [10.193, 7.904, 7.188], [10.067, 9.396, 2.088], [8.471, 5.605, 3.445], [0.365, 4.554, 10.411], [2.138, 0.743, 5.016], [10.119, 3.732, 5.254], [9.719, 3.596, 7.905], [8.275, 1.681, 6.034], [1.027, 5.235, 6.995], [7.949, 5.447, 9.962], [1.933, 7.457, 9.513], [4.802, 6.288, 3.087], [2.398, 7.603, 3.326], [3.105, 3.261, 9.354], [6.439, 0.815, 8.023], [9.044, 8.318, 10.378], [5.331, 7.761, 6.008], [5.716, 0.941, 3.132], [6.42, 8.638, 9.732], [0.254, 1.211, 3.238], [7.594, 8.261, 2.185], [0.918, 1.264, 0.724], [2.48, 0.022, 2.367], [4.885, 10.357, 5.752], [6.486, 3.503, 8.872], [0.868, 10.02, 8.361], [8.052, 8.229, 5.482], [2.893, 8.709, 5.637], [3.924, 7.955, 1.131], [0.488, 4.88, 3.084], [5.119, 8.783, 3.695], [5.451, 2.098, 0.817]], "Si": [[5.323, 6.159, 6.592], [3.417, 6.884, 2.275], [10.101, 9.542, 7.492], [6.15, 2.33, 2.333], [4.469, 8.905, 5.17], [9.307, 7.248, 5.901], [2.091, 4.416, 2.977], [10.041, 4.584, 6.642], [6.503, 5.118, 9.245], [4.663, 4.861, 4.005], [1.587, 1.405, 2.243], [9.077, 8.238, 1.53], [7.873, 9.351, 9.638], [10.023, 6.168, 3.358]], "Y": [[2.725, 0.191, 7.137], [9.186, 1.003, 1.529], [2.08, 6.603, 5.446], [4.862, 1.684, 9.036], [0.144, 1.676, 5.514], [0.784, 2.691, 9.465], [6.761, 7.198, 3.98], [4.0, 1.715, 4.427], [3.979, 3.906, 0.777], [2.896, 3.826, 7.166], [7.188, 10.287, 6.324], [1.14, 9.434, 3.93], [8.119, 2.098, 8.404]]}}, "structure_relaxed_by_dft": {"cubic_cell_side_angstrom": 10.511, "positions_angstrom": {"La": [[8.912, 4.336, 1.088], [4.393, 7.435, 9.25], [10.463, 6.382, 9.175], [1.911, 9.502, 10.504], [5.548, 9.752, 1.452], [7.668, 3.665, 4.777]], "N": [[8.615, 9.876, 8.212], [6.093, 6.143, 8.017], [10.45, 7.229, 4.592], [5.776, 5.25, 5.242], [2.774, 5.423, 1.756], [3.643, 10.291, 9.256], [2.428, 2.812, 2.508], [5.274, 3.532, 3.159], [2.998, 4.662, 4.476], [7.827, 2.569, 2.461], [8.865, 5.755, 6.521]], "O": [[10.236, 10.108, 5.938], [1.437, 2.147, 7.295], [9.219, 2.312, 10.289], [5.369, 5.371, 10.402], [3.694, 6.025, 6.941], [7.696, 10.471, 0.332], [4.103, 2.16, 6.667], [9.899, 6.825, 1.807], [10.25, 7.924, 7.166], [10.057, 9.397, 2.083], [8.457, 5.615, 3.464], [0.385, 4.534, 10.382], [2.137, 0.72, 5.01], [10.057, 3.745, 5.257], [9.729, 3.551, 7.882], [8.236, 1.686, 6.055], [1.037, 5.195, 6.983], [8.008, 5.434, 9.88], [1.929, 7.431, 9.455], [4.801, 6.295, 3.081], [2.405, 7.599, 3.325], [3.136, 3.261, 9.341], [6.437, 0.792, 8.045], [9.034, 8.304, 10.387], [5.368, 7.779, 6.013], [5.695, 0.941, 3.149], [6.405, 8.651, 9.73], [0.26, 1.211, 3.224], [7.597, 8.252, 2.2], [0.933, 1.272, 0.72], [2.486, 0.029, 2.361], [4.873, 10.363, 5.777], [6.47, 3.498, 8.863], [0.857, 10.07, 8.344], [8.052, 8.22, 5.506], [2.905, 8.691, 5.641], [3.917, 7.958, 1.137], [0.497, 4.889, 3.093], [5.113, 8.801, 3.714], [5.446, 2.049, 0.834]], "Si": [[5.317, 6.17, 6.589], [3.418, 6.883, 2.269], [10.109, 9.552, 7.478], [6.159, 2.312, 2.336], [4.477, 8.916, 5.198], [9.311, 7.247, 5.927], [2.101, 4.422, 2.954], [10.032, 4.582, 6.654], [6.534, 5.107, 9.238], [4.667, 4.864, 3.995], [1.59, 1.409, 2.229], [9.076, 8.233, 1.535], [7.866, 9.339, 9.655], [10.012, 6.169, 3.357]], "Y": [[2.733, 0.225, 7.145], [9.197, 0.999, 1.516], [2.066, 6.586, 5.456], [4.871, 1.676, 9.066], [0.146, 1.705, 5.507], [0.785, 2.678, 9.445], [6.747, 7.21, 3.989], [3.974, 1.729, 4.418], [4.008, 3.906, 0.774], [2.936, 3.833, 7.195], [7.181, 10.285, 6.363], [1.154, 9.45, 3.91], [8.105, 2.111, 8.406]]}}, "run_times": ["a learned potential's quench at 7 K/ps in LAMMPS, 4 melts to a run, 4 runs (399 to 401 atoms): 3,152 to 3,879 s each on 4 vCPUs (AMD EPYC).", "a learned potential's quench of 6 small cells in LAMMPS (81 atoms): 226 s on 4 vCPUs (AMD EPYC).", "r²SCAN relaxation, 6 runs (79 to 84 atoms): 33 to 78 s each on 16 vCPUs (AMD EPYC, Intel Xeon).", "r²SCAN single point, 6 runs (79 to 84 atoms): 5 to 15 s each on 16 vCPUs (AMD EPYC, Intel Xeon).", "HSE06 single point, 6 runs (79 to 84 atoms): 13 to 27 s each on 16 vCPUs (AMD EPYC, Intel Xeon)."]}